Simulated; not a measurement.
{"formula": "K2ScF5", "space_group": "C2/m", "property": "effective masses", "method": {"name": "r²SCAN without spin–orbit coupling or phonons, as the bare bands' conductivity masses, averaged over each edge's carriers at 300 K", "program": "The DFT code and BoltzTraP2 26.3.1"}, "notes": ["A carrier's mass is the harmonic mean over directions.", "The distance to the next band is the least at one k-point, among the states within 0.1 eV of the edge.", "A density-of-states mass gives the effective density of states at 300 K, and can lie under the conductivity mass where a band isn't parabolic.", "Values are capped at 50 mₑ. A heavier mass is only rough, and the interpolation's noise can make it far too light.", "Coordinates of k are in the reciprocal axes of the conventional cell.", "The remaining notes are on the crystal's structure and ground state.", "The gap of a halide in r²SCAN is typically 25 to 35% too narrow, by our tests."], "caution": "Some of these results are doubtful; see the notes after them.", "structure": {"cell": {"a": 13.201, "b": 5.881, "c": 7.407, "beta": 119}, "sites": [["K", "4i", 0.0246, 0, 0.7516], ["K", "4i", 0.334, 0, 0.7332], ["Sc", "4i", 0.3146, 0, 0.2274], ["F", "4e", 0.25, 0.25, 0], ["F", "4i", 0.1523, 0, 0.186], ["F", "4i", 0.4477, 0, 0.1712], ["F", "8j", 0.1351, 0.2535, 0.5674]], "relaxed_in": "r²SCAN", "starting_structure": "a guess, made by putting other elements into another crystal's structure, and relaxing or resizing it with learned potentials"}, "values": {"electron_mass_mₑ": 5.7, "electron_masses_by_direction_mₑ": {"along b": 2.1, "at 23° from the normal to the ab plane": 23, "along [10−1]": "over 50"}, "electron_density_of_states_mass_mₑ": 8.6, "effective_density_of_conduction_states_at_300_K_per_cm3": 6.4e+20, "conduction_bottom_at": "Γ", "distance_to_the_next_conduction_band_eV": 0.19, "hole_mass_mₑ": 31, "hole_masses_by_direction_mₑ": {"at 3° from c": 24, "along b": 34, "at 3° from the normal to the bc plane": 39}, "hole_density_of_states_mass_mₑ": 27, "effective_density_of_valence_states_at_300_K_per_cm3": 3.5e+21, "valence_top_at": "zone-boundary point k = (0, 0, 0.5)", "distance_to_the_next_valence_band_eV": 0.0}, "ground_state": {"method": "r²SCAN", "program": "dft", "energy_above_hull_meV_per_atom": 0, "magnetic_order": "none"}, "notes_on_the_results": {"notes": ["Electrons, whose edge lies at Γ: 2.11 mₑ along b, 23.0 at 23° from the normal to the ab plane and 270 along [10−1], with a harmonic mean of 5.74. Their density-of-states mass, with all bands and valleys, is 8.64 mₑ. At the edge's own wavevector, the next band lies 0.26 eV higher. Among the states within 0.1 eV of the edge, that vertical distance falls to about 0.19 eV."], "on_the_method": {"known_error": "We have no test on bands as narrow as its electrons' and holes', whose masses depend strongly on the functional, and whose real carriers often hop as small polarons."}}, "run_times": {"this_property": ["r²SCAN single point with band energies, 4 runs (16 atoms, 36 k-points): from 7 s (bands at 69 k-points) to 20 s (bands at 320 k-points) on 16 vCPUs (Intel Xeon), summing to 56 s.", "BoltzTraP2, band interpolation and Boltzmann transport (16 atoms, 15 bands, 324 irreducible k-points): 8 s on 4 vCPUs (AMD EPYC).", "Together these used 15 vCPU-minutes."]}}